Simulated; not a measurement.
{"reaction": "TaHCp2 + N2O → TaH(O)Cp2 + N2", "what": "Oxidation in the gas: N2O gives its O to the metal.", "abbreviations": {"Cp": "cyclopentadienyl, C5H5"}, "about": "One reaction of two uncharged molecules in the gas. The first is a precursor for atomic layer or chemical vapour deposition, a fragment of one or the product of its earlier exchanges, and the other a co-reactant, etchant, by-product or radical that it may meet. Such reactions run where doses overlap, and are only analogues of those on a surface. The reaction was listed by rule, so the same pair may react faster in another way, and its molecules may never have been made. Each is taken as a monomer, though some, such as BH3 and many of Al's, dimerise. Formulas show which atoms are joined, and no multiple bonds.", "method": {"program": "PySCF 2.15.1, in Gaussian basis sets with density fitting. Elements beyond Kr have scalar-relativistic core potentials, and lighter ones no relativity.", "search": "The learned potential OrbMol-v2 searched each molecule's shapes, conformers and spins. It sought the path from random guesses with the bonds half made, and by drawing the free molecules together, and followed each saddle down on both sides. Isomers of one complex are taken to interconvert freely.", "structures": "The lowest few forms of each molecule and the lowest path's saddles were relaxed in ωB97X-D3(BJ), in def2-TZVP with def2-SVP on C and H. So were that path's intermediates, and the reactants' complex and the deepest one where the potential binds them by over 34 kJ/mol, in one whole spin. That functional also gave the harmonic vibrations (by finite differences), the dipoles, the Mayer bond orders and the Hirshfeld charges, whose free atoms are spherical, spin-restricted Hartree–Fock ones.", "energies": "Single points on those structures in def2-TZVPD, with no counterpoise correction. ωB97M-V is the main method, and each molecule has the spin that is lowest in it. Open shells are unrestricted, and so is a singlet saddle, pair's complex or molecule with a partly filled d shell, where ωB97X-D3(BJ) finds that lower. Those states were tested for stability only in that functional, from which the others start. The d⁰ molecules of Cr, Ru and Os were tested too, unless a doubt says otherwise, but are taken as open shells only where all four functionals prefer that by 8 kJ/mol or more, since exact exchange favours it. Other singlet molecules are restricted and untested. r²SCAN has no exact exchange, and usually puts barriers too low. Spin–orbit coupling is left out, but for the levels of free O, OH and halogen atoms, which are from separate first-order PBE0 runs in our DFT code.", "thermal_terms": "Ideal gases at 1 bar, of rigid rotors with unscaled harmonic vibrations, each in one conformer. The entropy of modes under about 100 cm⁻¹ is damped by Grimme's formula. All the methods share these terms.", "rates": "Transition-state theory from the free reactants over each saddle, with Eckart's tunnelling. That is in series with their meeting, as hard spheres 5 Å across, and with the products' parting, by detailed balance with such a meeting (or for a single product, with its falling apart at kT/h). They're forward rates, in the limit of high pressure, with any complex in a steady state. An error of 10 kJ/mol changes one eightfold at 300 °C. The shared entropies' error can be tenfold too, and isn't in the spread."}, "known_errors": ["Against measurements on small molecules, ωB97M-V missed three of our five marks. Its reaction enthalpies are off by 7 kJ/mol on average (8%) in 27 cases with no transition metal, which passed, and by 20 (24%) in 14 with one, which missed. Its 16 rates of abstraction are off threefold on average, which passed. Its 12 other rates are off twentyfold, and their changes between like cases by 106%, which missed. The worst are its only two of transition metals: Ti(NMe2)4 with NH3 is ten million times too slow, for no known reason, and Fe(CO)4 with H2, which changes spin, 20,000 times too fast. Its 20 activation energies are off by 7 kJ/mol (42%), which missed. In that order CCSD(T), which lacks that Ti case, is off by 6%, 16%, elevenfold, eightfold and 21%. Four more cases have no calculated rate. Nearly all the rates are of silanes and germanes, and none is of Mo, W, Ru, Rh or Ir, nor of an exchange between centres, a silylation, an addition to an oxo or a transfer of O.", "In 47 random cases with a rate, most of them small, a separate search from other random starts gave one over ten times higher in 1 (2%), by 300,000 times, and over ten times lower in 2.", "DFT refines only the potential's lowest saddle for a stage, unless that fails. "], "molecules": {"TaHCp2": {"spin": "triplet", "other_spins_over_it_kJ_mol": {"singlet, as one determinant that mixes spins (⟨S²⟩ is 1.00 in ωB97M-V), so the pure spin's gap can be twice this": {"ωB97M-V": 24.5, "PW6B95-D3(BJ)": 23.0, "PBE0-D3(BJ)": 22.8, "r²SCAN-D4": 19.1}}, "charges_e": ["Ta +0.24"], "dipole_D": 1.9, "symmetry_number": 2}, "N2O": {"spin": "singlet", "reacting_bonds": ["N–O 1.18 Å, order 1.74"], "charges_e": ["N +0.22"], "dipole_D": 0.16, "symmetry_number": 1}, "TaH(O)Cp2": {"spin": "singlet", "reacting_bonds": ["Ta–O 1.74 Å, order 2.17"], "charges_e": ["Ta +0.49"], "dipole_D": 3.89, "symmetry_number": 1}, "N2": {"spin": "singlet", "dipole_D": 0.0, "symmetry_number": 2}}, "reaction_enthalpy_at_298_K_kJ_mol": {"ωB97M-V": -473.6, "PW6B95-D3(BJ)": -454.6, "PBE0-D3(BJ)": -420.2, "r²SCAN-D4": -433.6, "range": "53.4 kJ/mol, 12% of their mean size", "signs": "agree"}, "of_which_zero_point_kJ_mol": -1.3, "ωB97M-V_reaction_free_energy_at_1_bar_kJ_mol": {"100 °C": -472.4, "200 °C": -472.1, "300 °C": -471.9, "400 °C": -471.6}, "paths": [{"whole_spin": "singlet", "tries": 816, "path": "The lowest found. A lower one may exist.", "stages": [{"saddle_between": "the reactants' complex and the products' complex, by descents on the potential, whose saddle is like this one", "imaginary_mode_cm-1": "221i", "enthalpy_over_the_free_reactants_at_298_K_kJ_mol": {"ωB97M-V": -4.5, "PW6B95-D3(BJ)": -19.0, "PBE0-D3(BJ)": -7.2, "r²SCAN-D4": -15.1, "range": "14.5 kJ/mol, 127% of their mean size", "signs": "agree"}, "of_which_zero_point_kJ_mol": 3.9, "entropy_at_298_K_J_mol_K": -175.6, "parting": ["N–O 1.21 Å, order 1.32"], "forming": ["Ta–O 2.35 Å, order 0.24"], "charge_on_the_first_reactants_atoms_e": -0.07, "structure_Å": "Ta 0.00 0.00 0.00; C 0.91 1.04 1.85; H 0.39 1.40 2.74; C 1.65 -0.18 1.73; H 1.62 -1.01 2.44; C 2.37 -0.19 0.53; H 2.99 -1.00 0.16; C 2.10 1.03 -0.16; H 2.54 1.33 -1.11; C 1.21 1.80 0.66; H 0.90 2.82 0.47; C -1.25 -0.42 -2.05; H -1.03 -1.26 -2.70; C -0.62 0.85 -2.09; H 0.10 1.18 -2.84; C -1.18 1.64 -1.03; H -0.99 2.70 -0.86; C -2.13 0.84 -0.30; H -2.83 1.19 0.46; C -2.15 -0.43 -0.97; H -2.74 -1.30 -0.66; H 0.63 -1.48 -0.75; N -2.09 -0.42 2.98; N -1.48 -0.89 2.16; O -0.90 -1.65 1.42"}]}, {"whole_spin": "triplet", "tries": 672, "path": "The lowest found. A lower one may exist.", "stages": [{"saddle_between": "the reactants' complex and the products' complex, by descents on the potential, whose saddle is like this one", "imaginary_mode_cm-1": "350i", "enthalpy_over_the_free_reactants_at_298_K_kJ_mol": {"ωB97M-V": 30.6, "PW6B95-D3(BJ)": 28.2, "PBE0-D3(BJ)": 38.3, "r²SCAN-D4": 28.9, "range": "10.1 kJ/mol, 32% of their mean size", "signs": "agree"}, "of_which_zero_point_kJ_mol": 1.4, "entropy_at_298_K_J_mol_K": -160.3, "parting": ["N–O 1.31 Å, order 1.14"], "forming": ["Ta–O 2.49 Å, order 0.38"], "other_bonds_between_the_two": ["Ta–N 2.58 Å, order 0.34"], "charge_on_the_first_reactants_atoms_e": 0.4, "spin_on_them": 1.05, "structure_Å": "Ta 0.00 0.00 0.00; C 0.38 0.18 2.29; H -0.44 0.32 3.00; C 0.90 -1.08 1.86; H 0.56 -2.07 2.17; C 2.02 -0.81 1.02; H 2.65 -1.56 0.53; C 2.15 0.59 0.90; H 2.87 1.11 0.26; C 1.15 1.21 1.70; H 1.00 2.29 1.79; C -1.71 -1.17 -1.22; H -1.47 -1.95 -1.94; C -1.86 0.21 -1.51; H -1.71 0.68 -2.48; C -2.19 0.90 -0.31; H -2.35 1.97 -0.21; C -2.21 -0.06 0.74; H -2.47 0.13 1.78; C -1.90 -1.35 0.18; H -1.87 -2.30 0.71; H 0.63 -1.39 -0.83; N 1.22 0.72 -2.16; N 0.98 1.84 -1.92; O 0.32 2.30 -0.89"}], "lowest_complexes_found": [{"what": "the reactants' complex", "enthalpy_over_the_free_reactants_at_298_K_kJ_mol": {"ωB97M-V": -36.2, "PW6B95-D3(BJ)": -47.1, "PBE0-D3(BJ)": -46.6, "r²SCAN-D4": -55.0, "range": "18.8 kJ/mol, 41% of their mean size", "signs": "agree"}, "entropy_at_298_K_J_mol_K": -146.4, "parting": ["N–O 1.24 Å, order 1.55"], "forming": ["Ta–O 3.80 Å, order 0.07"], "other_bonds_between_the_two": ["Ta–N 2.08 Å, order 0.81"], "charge_on_the_first_reactants_atoms_e": 0.4, "spin_on_them": 0.95}]}], "rates": {"whole_spin": "singlet", "°C": [100, 200, 300, 400], "log10_rate_constant_cm3_per_molecule_and_s": {"ωB97M-V": [-15.0, -14.9, -14.8, -14.8], "PW6B95-D3(BJ)": [-12.9, -13.3, -13.5, -13.6], "PBE0-D3(BJ)": [-14.6, -14.6, -14.6, -14.6], "r²SCAN-D4": [-13.5, -13.7, -13.9, -14.0], "range": [2.1, 1.6, 1.3, 1.2]}, "ωB97M-V_log10_chance_per_collision": [-5.5, -5.5, -5.5, -5.5], "ωB97M-V_limited_at_300_°C_by": "a saddle", "ωB97M-V_tunnelling_factor_at_the_highest_saddle": [1.0, 1.0, 1.0, 1.0]}, "doubts": ["An open 5d shell has strong spin–orbit coupling, which is left out, and can move these energies by tens of kJ/mol.", "N2O's saddles are easily missed. In 49 such reactions of carbonyls, half as many tries again raised three rates (6%) by two to six powers of ten, so a far faster path may exist.", "Some of these results are doubtful; see the notes after them."], "notes_on_the_results": {"doubts": ["The rate is the singlet path's, which the reactants in their lowest spins can reach only by a change of spin. That crossing wasn't calculated, and can make it far slower.", "The triplet path, which the reactants enter with no crossing, gives a log10 rate constant of -17.3 at 300 °C in ωB97M-V, which is what would remain if they never crossed on the way in.", "Its highest saddle lies below the free reactants in electronic energy, where transition-state theory overstates the rate. No barrier was sought on the way into the complex before it."]}, "run_times": ["search over shapes, conformers and spins, with the learned potential OrbMol-v2, 4 runs (2 to 23 atoms): 12 to 265 s each on 4 vCPUs (AMD EPYC, Intel Xeon).", "ωB97X-D3(BJ) relaxations and vibrations, and single points in four functionals, in PySCF, 2 runs (22 to 23 atoms): 2,600 to 4,456 s each on 8 vCPUs (AMD EPYC).", "ωB97X-D3(BJ) relaxations and vibrations, and single points in four functionals, in PySCF, 2 runs (2 to 3 atoms): 9 to 39 s each on 4 vCPUs (AMD EPYC).", "search for a reaction's path, with the learned potential OrbMol-v2, 6 runs (25 atoms): 1,541 to 3,081 s each on 16 vCPUs (AMD EPYC, Intel Xeon).", "ωB97X-D3(BJ) saddle search and vibrations, and single points in four functionals, in PySCF, 2 runs (25 atoms): 2,353 to 3,073 s each on 16 vCPUs (AMD EPYC).", "ωB97X-D3(BJ) relaxation of a complex, its vibrations, and single points in four functionals, in PySCF (25 atoms): 7,502 s on 16 vCPUs (Intel Xeon)."]}